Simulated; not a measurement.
{"formula": "Na4Si2Se5", "space_group": "P-1", "property": "relaxed structure and formation energy", "method": {"name": "r²SCAN", "program": "dft", "known_error": "On compounds other than oxides and halides in our tests, it missed measured formation enthalpies by 0.06 eV per atom and volumes by 1.6% on average. Its competing phases and elements may have used any of our builds. Put on one zero, their energies agreed within 0.13 meV per atom in nine of ten, but about one magnetic run in fifty ended in another state."}, "notes": ["A learned potential took the relaxation's first steps, and DFT finished it. No distortion of lower symmetry was looked for, except any that an order of spins or orbitals brings, so the crystal may be unstable against one.", "The hull is built from a list of measured and predicted phases of these elements, in the same method. Most of those were relaxed by a learned potential and then loosely by DFT, which in a few left the potential's cell as it was.", "A label such as Na1 counts that element's sites, in the structure's order.", "The formation energy is relative to bcc Na, diamond Si and trigonal Se.", "Our list of phases has no other structure of this formula, so none was compared.", "The gap in r²SCAN is typically 20 to 30% too narrow, by our tests."], "values": {"formation_energy_eV_per_atom": -1.056, "energy_above_hull_meV_per_atom": 0, "cohesive_energy_eV_per_atom": 3.44, "band_gap_eV": 3.15, "gap_is_direct": false, "least_direct_gap_eV": 3.25, "density_g_per_cm3": 3.37, "volume_Å3_per_atom": 24.36, "magnetic_order": "none", "dimensions_of_bonding": 3, "is_polar": false, "nearest_neighbours_Å": {"Si–Se": 2.24, "Na–Se": 2.93}, "neighbours": {"Na1, Na2 and Na3": "6 Se at 2.93 to 3.27 Å [NaSe₆ octahedron, uneven bonds, angles 73 to 102°]", "Na4": "6 Se at 3.04 to 3.15 Å [NaSe₆ octahedron, angles 83 to 100°]", "Na5": "6 Se at 2.94 to 3.18 Å [NaSe₆ octahedron, angles 74 to 102°]", "Si1 and Si2": "3 Se at 2.24 to 2.38 Å and 1 Si at 2.33 Å [SiSe₃, with angles of 106, 112, 113 and 114°]", "Se1, Se2, Se3 and Se5": "1 Si at 2.24 to 2.25 Å and 5 Na at 2.93 to 3.23 Å", "Se4": "2 Si at 2.38 Å (111° apart) and 4 Na at 3.08 to 3.27 Å"}, "shortest_distances_of_other_pairs_Å": {"Na–Si": 3.48, "Na–Na": 3.74}, "lowest_mixture_of_other_formulas": [{"formula": "Na2SiSe3", "space_group": "P2_1/c", "share_of_atoms": 0.545, "formation_energy_eV_per_atom": -1.019, "structure_is_by_analogy": true}, {"formula": "Na3SiSe3", "space_group": "P2_1/c", "share_of_atoms": 0.424, "formation_energy_eV_per_atom": -1.113, "structure_is_by_analogy": true}, {"formula": "Si", "share_of_atoms": 0.03}], "energy_above_that_mixture_meV_per_atom": -27}, "structure": {"cell": {"a": 7.049, "b": 8.017, "c": 10.534, "alpha": 73.15, "beta": 70.52, "gamma": 80.9}, "sites": [["Na", "1a", 0, 0, 0], ["Na", "1h", 0.5, 0.5, 0.5], ["Na", "2i", 0.0852, 0.4794, 0.3139], ["Na", "2i", 0.2046, 0.0006, 0.593], ["Na", "2i", 0.2743, 0.499, 0.8984], ["Si", "2i", 0.3814, 0.1505, 0.1673], ["Si", "2i", 0.425, 0.8461, 0.2278], ["Se", "2i", 0.0683, 0.241, 0.1539], ["Se", "2i", 0.1697, 0.75, 0.4214], ["Se", "2i", 0.2683, 0.2447, 0.7476], ["Se", "2i", 0.3672, 0.7538, 0.049], ["Se", "2i", 0.4589, 0.2473, 0.3226]], "relaxed_in": "r²SCAN", "before_relaxation": {"source": "a guess, made by putting other elements into another crystal's structure, and relaxing or resizing it with learned potentials", "space_group": "P-1", "cell": {"a": 7.016, "b": 7.993, "c": 10.548, "alpha": 73.2, "beta": 70.74, "gamma": 81.46}, "sites": [["Na", "1a", 0, 0, 0], ["Na", "1h", 0.5, 0.5, 0.5], ["Na", "2i", 0.0836, 0.4766, 0.3144], ["Na", "2i", 0.2046, 0.0017, 0.5927], ["Na", "2i", 0.2738, 0.4989, 0.8987], ["Si", "2i", 0.3816, 0.1499, 0.1679], ["Si", "2i", 0.4248, 0.8449, 0.2277], ["Se", "2i", 0.0675, 0.2397, 0.1539], ["Se", "2i", 0.168, 0.7489, 0.4211], ["Se", "2i", 0.2672, 0.2458, 0.7483], ["Se", "2i", 0.3653, 0.7519, 0.0485], ["Se", "2i", 0.4597, 0.2469, 0.3236]]}}, "notes_on_the_results": {"notes": ["Through its 6 Se, each Na shares edges with 8 to 10 Na and 0 to 3 Si, and corners with 3 to 6 Na (Na–Se–Na 166 to 179°) and 2 to 8 Si. Through its 3 Se, each Si shares edges with 3 Na, and corners with 8 Na and 1 Si (Si–Se–Si 111°).", "The relaxed crystal is itself among the listed phases, one built by analogy with a form of Na₄Ge₂Se₅.", "No moments survive from a start with parallel spins.", "The band gap is indirect, from a point near k = (−0.41, 0.44, 0.17) to the zone-boundary point k = (0, 0.5, 0). The least direct gap lies at the zone-boundary point k = (0, 0.5, 0). Here k is in the reciprocal axes of the conventional cell."]}, "run_times": {"relaxation_and_ground_state": ["The learned potential PET-MAD, first guess at the structure, which DFT may not use (22 atoms): 11 s on 4 vCPUs (AMD EPYC).", "r²SCAN single point, 2 runs (22 atoms): 15 s (24 k-points, spin-polarised) and 65 s (72 k-points) on 16 vCPUs (Intel Xeon).", "r²SCAN relaxation (22 atoms, 24 k-points, 6 steps): 35 s on 16 vCPUs (Intel Xeon).", "r²SCAN single point with band energies, 4 runs (22 atoms, 24 k-points): from 14 s (bands at 15 k-points) to 54 s (bands at 92 k-points) on 16 vCPUs (Intel Xeon), summing to 2.1 min.", "Together these used 65 vCPU-minutes."]}}